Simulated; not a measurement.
{"formula": "NiBi3", "space_group": "Im-3", "property": "orbital make-up of the electronic states", "method": {"name": "r²SCAN+rVV10, with Löwdin's projections of the states", "program": "our DFT code", "known_error": "In our tests on 61 crystals, our DFT code and VASP agreed within 0.05 eV on a centre and 1 point on a share nine times in ten, but another choice of orbitals often changes a share by 10 to 60% of itself, and typically moves a centre by 0.1 eV, or by 0.3 for an early metal's d and 0.7 for a metal's p."}, "notes": ["Our DFT code projects the states on free atoms' orbitals, made orthogonal by Löwdin's method, and our own script averages over energy, so counts and shares are approximate.", "A shell's centre is the mean energy of the middle 80% of its filled states, over all its element's atoms, and its marks are the means around their 10% and 90% points. Its count includes its share of the bonds, so a formally empty shell has one too.", "Energies are from the Fermi level, and states are counted down to −12 eV, or −17 for Bi 6s and Bi 6p. A shell may have gaps between its marks, so its centre is a mean and needn't be a level. Weight in a distant band can pull a mark far out, and the centre too.", "Densities of states are of both spins, and are converged to about 5%, except beside narrow peaks and in dips. Those at the Fermi level are averaged over about 0.1 eV, so beside a steep edge they take in its tail.", "The rest of the states lies in shells that aren't named, such as most elements' outer s, or in no orbital, as between the atoms. Most metals' empty p shells aren't projected on, so their neighbours' counts and shares take in part of that weight.", "These states are calculated without spin–orbit coupling, which would split Bi 6p."], "values": {"filled_shells": {"Ni 3d": {"electrons_per_atom": 8.9, "centre_eV": -2.17, "lower_mark_eV": -3.3, "upper_mark_eV": -1.2}, "Bi 6s": {"electrons_per_atom": 1.9, "centre_eV": -11.05, "lower_mark_eV": -12.7, "upper_mark_eV": -6.8}, "Bi 6p": {"electrons_per_atom": 3.2, "centre_eV": -2.97, "lower_mark_eV": -6.6, "upper_mark_eV": -0.8}}, "states_at_the_fermi_level_per_eV_per_atom": 0.61, "mean_states_per_eV_per_atom_in_ranges_from_the_fermi_level": {"−1.5 to 0 eV": 0.6, "−0.3 to 0 eV": 0.5, "0 to 0.3 eV": 0.54, "0 to 1.5 eV": 0.43}, "shares_at_the_fermi_level_percent": {"Bi 6p": 58, "Ni 3d": 28, "Bi 6s": 10, "the rest": 4}, "states_at_the_fermi_level_per_eV_per_atom_of_its_element": {"Ni 3d": 0.68, "Bi 6s": 0.083, "Bi 6p": 0.48}}, "structure": {"cell": {"a": 9.532}, "sites": [["Ni", "8c", 0.25, 0.25, 0.25], ["Bi", "24g", 0, 0.1617, 0.33]], "relaxed_in": "r²SCAN+rVV10", "starting_structure": "a guess, made by putting other elements into another crystal's structure, and relaxing or resizing it with learned potentials"}, "ground_state": {"method": "r²SCAN+rVV10", "program": "our DFT code", "energy_above_hull_meV_per_atom": 15, "magnetic_order": "none"}, "notes_on_the_results": {"notes": ["Within 1.5 eV of the Fermi level the density of states, per eV and atom and averaged over about 0.1 eV, is highest (1.35) at the lower end of that range. Within 1.5 eV of the Fermi level it is lowest (0.29) at +0.80 eV."]}, "run_times": {"this_property": ["Our DFT code, r²SCAN+rVV10 single point with density of states (16 atoms, 6×6×6 k-mesh, 10×10×10 k-mesh for the density of states): 48 s on 16 vCPUs (Intel Xeon)."]}}